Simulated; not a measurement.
{"property": "local vibrational modes of a defect", "host": "Hf₀.₅Zr₀.₅O₂ in hafnia's polar orthorhombic form, with Hf and Zr in alternate (001) planes", "formula": "HfZrO4", "defect": "C on a site of O paired with C on a site of O", "symbol": "C_O–C_O", "charge": "-2", "space_group_of_the_host": "Pc", "series": ["Local modes of C on a site of O paired with another defect, in Hf₀.₅Zr₀.₅O₂ in hafnia's polar orthorhombic form, with Hf and Zr in alternate (001) planes", "Local modes of C_O–C_O in Hf₀.₅Zr₀.₅O₂ in hafnia's polar orthorhombic form, with Hf and Zr in alternate (001) planes, by charge", "Local modes of C_O–C_O(-2) across hosts"], "method": "Every value is calculated by DFT, and not measured, in the plane-wave PAW program VASP 6.6.1, and is in the meta-GGA r²SCAN unless it's under another method's name. The cell has 96 sites, on the lattice of r²SCAN in our DFT code, with one mean-value k-point, a cutoff of 500 eV and the PAW files C_GW_new, Hf_sv_GW, O_GW_new and Zr_sv_GW. Its charge has a uniform background, and its forces no correction for that. Each run began with a rough one in PBEsol, from neutral atoms, whose mismatch in charge can set off a BRMIX warning there. The form and spin that it starts from were the lowest at this charge in HSE06, in a search of many sites, shapes and spins in our DFT code, on an earlier build, in which this charge is stable for some Fermi levels. That leaves out states whose carrier spreads into the host's bands. Such a search misses a lower form in about 4% of cases. r²SCAN relaxed that start, and moved each light atom (C#2 and C#1) by ±0.02 Å along three axes. The other force constants began as the perfect supercell's in r²SCAN, with guessed springs for new bonds. Those that a local mode needs were then calculated, by further moves along it, until at least 95% of it lay along calculated moves. That analysis is by our own code. To compare methods, the screened hybrid HSE06 and the GGAs PBEsol and RPBE were each set to relax the defect in that cell, and to move it there along the highest of those modes, up to three (only the highest of a degenerate set), allowing for a small change in their shape. All keep that one lattice. Each method's own would change its values. There is no dispersion term, spin–orbit coupling, temperature or zero-point expansion of the lattice.", "lab_check": "For modes of heavier atoms, r²SCAN passed a check against 45 measured lines in semiconductors, with none in an oxide. It found no mode for one. Its harmonic values of the rest were 2.0% off on average and 9% at worst, and its changes between defects in one host were 8% off, with the right sign in 269 of the 270 that were over 3%. HSE06 was about 2% off, and PBEsol and RPBE 3 to 4% too low. Over both H and heavier atoms, 45 isotope shifts were 4.6% off. Most of the measured lines were read in abstracts, reviews and tables, and no mode in a gap of the host's bands was among them.", "known_error": "In 95 defects in oxides, nitrides and other crystals with wide gaps, a cell of about twice this size changed local modes by 0.5% on average and 2.6% at most, but for one that relaxed otherwise. A 2×2×2 k-mesh changed those of about 120 defects by 0.2% on average and 3% at most. Harder PAW files at 950 eV changed 115 defects' modes by 0.5% on average and 7% at most. Moving every atom changed three defects' by at most 0.2%. A mode near a band's edge can count as local in one cell and not in another, and one can be missed if it's weakly localised, above all in a gap, or if it lies mostly on a displaced neighbour. Under 1,000 cm⁻¹ HSE06's values, which come from its forces, are now and then rough. ", "definitions": "A local mode here lies outside the perfect crystal's phonon bands (over 1% above their top, or in a gap and 2.5% clear of them), and has at least 30% of its kinetic energy on the light atoms and their neighbours. The defect's other atoms may have modes of their own, which are given apart, and only where they were calculated and lie over 2% above the bands. The point group is that of the atoms within about 3 Å of the defect, to 0.05 Å. Modes that it makes degenerate are given as one, at their mean, since the cell's shape and its k-points can split them, and can lower the point group too. Wavenumbers are harmonic unless they're called anharmonic, and are for each element's commonest isotope. Whether a mode shows in infrared absorption or Raman scattering isn't calculated. A light atom's force constants and own wavenumbers are with every other atom held, along its three principal axes, and aren't lines of a spectrum. Its quartiles are those of the wavenumbers among which its kinetic energy along that axis is shared once all atoms move. Inside the host's bands these are rough, since they rest mostly on the perfect crystal's force constants, and are no sharp lines. A small v is a vacancy.", "structure_in_r²SCAN": {"shape": "One C lies 0.55 Å from a 4-fold site of O, with 1 C at 1.51 Å, 2 Hf at 2.15 to 2.24 Å, 2 Zr at 2.16 to 2.30 Å and 3 O at 2.64 to 2.75 Å. One C lies 0.61 Å from a 3-fold site of O, with 1 C at 1.51 Å, 3 Zr at 2.15 to 2.78 Å, 1 Hf at 2.24 Å and 1 O at 2.61 Å. Those two atoms are 1.51 Å apart.", "point_group": "C1", "atoms_Å": {"C#1": "0.000 0.000 0.000", "C#2": "-0.639 -1.237 0.590", "Hf#3": "-1.237 -0.845 -1.536", "Zr#4": "-1.399 -3.172 1.128", "Zr#5": "1.405 -0.958 1.331", "Hf#6": "1.333 1.330 -1.206", "Zr#7": "-1.480 1.365 1.118", "O#8": "-2.703 0.144 -0.219", "O#9": "-0.037 0.673 2.553", "O#10": "-2.091 -2.614 -2.098"}, "largest_force_left_eV/Å": 0.009}, "electrons_in_r²SCAN": {"net_spin_μB": 0, "least_gap_within_one_spin_at_the_k_point_eV": 1.9, "energies_of_other_net_spins_above_it_unrelaxed_eV": {"2 μB": 1.85}}, "top_of_the_host's_phonon_bands_in_r²SCAN": "784 cm⁻¹, from the force constants of a perfect cell of 144 sites. Those lack the long-range field of the longest longitudinal optical waves, which may lie higher, or in a gap. Without that field a gap among the optical bands can also close, and a mode in it then isn't listed.", "local_modes": [{"r²SCAN_wavenumber_cm⁻¹": 1001, "degeneracy": 1, "lies": "28% above the host's phonon bands", "motion": "It mainly stretches C#1–C#2.", "shares_of_its_kinetic_energy": {"C#2": 0.52, "C#1": 0.47}, "moves_for_a_longest_of_1": {"C#1": "0.47 0.69 -0.45", "C#2": "-0.50 -0.78 0.38"}, "changes_of_bonds_with_those_moves": {"C#1–C#2": 1.93, "C#2–Zr#4": -1.0, "C#2–Zr#5": 0.46, "C#2–Hf#3": 0.37, "C#2–O#8": 0.14, "C#2–Zr#7": 0.51, "C#1–Hf#3": 0.23, "C#1–Zr#5": 0.3, "C#1–Hf#6": -0.94, "C#1–Zr#7": 0.12, "C#1–O#9": 0.26}, "isotopes_in_r²SCAN": [{"change": "¹³C in place of ¹²C at C#2 and C#1", "wavenumber_cm⁻¹": 962, "shift_cm⁻¹": -38.9}], "by_method_cm⁻¹": {"r²SCAN": 1001, "HSE06": 1026, "PBEsol": 1029, "RPBE": 1009}, "methods'_range_as_%_of_their_mean": 2.7}, {"r²SCAN_wavenumber_cm⁻¹": 798, "degeneracy": 1, "lies": "2% above the host's phonon bands, but so near them that the longest longitudinal optical waves, which the cell lacks, may reach it", "motion": "C#1 moves to and fro between Hf#3 and Zr#5, lengthening one distance as it shortens the other: an asymmetric stretch.", "shares_of_its_kinetic_energy": {"C#1": 0.72, "O#10": 0.06, "C#2": 0.03}, "moves_for_a_longest_of_1": {"C#1": "0.66 0.02 0.75", "C#2": "0.13 -0.04 0.15", "Zr#5": "-0.04 0.01 -0.04", "O#8": "-0.12 0.02 0.06", "O#9": "0.05 -0.02 -0.07", "O#10": "-0.13 -0.22 -0.04"}, "changes_of_bonds_with_those_moves": {"C#2–Zr#5": -0.22, "C#2–Hf#3": 0.21, "C#2–O#8": 0.26, "C#1–Hf#3": 0.95, "C#1–Zr#5": -0.94, "C#1–O#9": -0.79}, "isotopes_in_r²SCAN": [{"change": "¹³C in place of ¹²C at C#2 and C#1", "no_value": "It then mixes with other modes, or no longer counts as local."}, {"change": "¹⁸O in place of ¹⁶O at O#10", "wavenumber_cm⁻¹": 796, "shift_cm⁻¹": -2.3}], "by_method_cm⁻¹": {"r²SCAN": 798, "HSE06": 801, "PBEsol": 776, "RPBE": 789}, "methods'_range_as_%_of_their_mean": 3.1}], "light_atoms_in_r²SCAN": [{"atom": "C#2", "neighbours_Å": {"C#1": 1.512, "Zr#4": 2.147, "Zr#5": 2.193, "Hf#3": 2.243, "O#8": 2.611, "Zr#7": 2.785}, "principal_axes": [{"axis": "0.55 0.76 -0.34", "force_constant_eV/Å²": 29.3, "own_wavenumber_cm⁻¹": 814, "quartiles_cm⁻¹": [550, 1000, 1000]}, {"axis": "0.70 -0.20 0.68", "force_constant_eV/Å²": 20.4, "own_wavenumber_cm⁻¹": 680, "quartiles_cm⁻¹": [680, 710, 720]}, {"axis": "-0.45 0.62 0.64", "force_constant_eV/Å²": 8.65, "own_wavenumber_cm⁻¹": 443, "quartiles_cm⁻¹": [350, 430, 530]}]}, {"atom": "C#1", "neighbours_Å": {"C#2": 1.512, "Hf#3": 2.145, "Zr#5": 2.159, "Hf#6": 2.236, "Zr#7": 2.303, "O#9": 2.64}, "principal_axes": [{"axis": "-0.43 -0.70 0.57", "force_constant_eV/Å²": 27.6, "own_wavenumber_cm⁻¹": 790, "quartiles_cm⁻¹": [530, 720, 1000]}, {"axis": "0.73 0.11 0.68", "force_constant_eV/Å²": 25.2, "own_wavenumber_cm⁻¹": 756, "quartiles_cm⁻¹": [780, 800, 800]}, {"axis": "-0.54 0.71 0.46", "force_constant_eV/Å²": 13.5, "own_wavenumber_cm⁻¹": 553, "quartiles_cm⁻¹": [510, 580, 600]}]}], "bonds_by_method_Å": {"C#1–C#2": {"r²SCAN": 1.512, "HSE06": 1.512, "PBEsol": 1.499, "RPBE": 1.514}}, "host_crystal": {"primitive_cell_Å": ["0.0000 5.0511 0.0000", "-0.0077 0.0000 5.0781", "5.2654 0.0000 -0.0080"], "supercell_matrices": {"96 sites": [[0, 0, 2], [1, 2, 0], [-2, 0, 1]]}}, "run_times": ["r²SCAN relaxation, force constants and local modes, in VASP, in the small cell (96 atoms): 4,007 s on 16 vCPUs (AMD EPYC).", "HSE06 relaxation and displacements, in VASP, in the small cell (96 atoms): 6,510 s on 32 vCPUs (AMD EPYC).", "PBEsol relaxation and displacements, in VASP, in the small cell (96 atoms): 1,021 s on 16 vCPUs (AMD EPYC).", "RPBE relaxation and displacements, in VASP, in the small cell (96 atoms): 1,242 s on 16 vCPUs (AMD EPYC).", "r²SCAN single point at another spin, in VASP, in the small cell (96 atoms): 447 s on 16 vCPUs (AMD EPYC)."]}